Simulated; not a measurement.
{"material": "Pmc2₁ AlInN₂(100) [wurtzite (11-20)] on P2₁/c La₂Si₂O₇(001)", "family": "junctions of semiconductors and insulators", "design": {"substrate": "La2Si2O7", "film": "AlInN2", "fit": 1}, "method": "One abrupt interface between two stoichiometric slabs in vacuum, at 0 K, with the film strained to the substrate. Indices are on the axes of each space group's standard setting. Each crystal was relaxed beforehand in r²SCAN+rVV10 in VASP. The learned potential PET-MAD ranked its faces and endings, and with D3 chose the arrangement, and but for magnetic metals and some other magnets set the film's thinning and inner displacements and each slab's far face, which DFT holds as they are. r²SCAN+rVV10 in our DFT code (PAW, 480 eV, dipole correction) relaxed up to 6 Å on each side of the interface, and the same atoms of each slab alone, for up to three pairs of endings. The values are those of the pair with the highest work of separation less the cost of its two cuts, which is the potential's less what the bare slabs gain in DFT. Band edges are those of the unstrained bulk crystals in HSE06, plus any spin–orbit shift from r²SCAN in VASP, lined up by the atoms' potentials in each slab's middle, and followed to the interface along any field there.", "check_against_measurements": {"summary": "The valence offsets were compared with published measurements on 103 pairs, whatever face was measured, and the conduction offsets on 40, many of them derived from measured gaps. They were 0.91 and 0.93 eV off (root mean square). Half of the valence offsets were within 0.38 eV, but 19 missed by over 1 eV, and the worst by 3.9 eV. Sorted afterwards, those with a face that is said to be made neutral by a partly filled plane, or with a warning of a field, did no better than predicting no change, and those with a gap of over 6 eV were about 1.2 eV off. The work and the dipole are unchecked. About a fifth of the library was added after this comparison: most of its magnets, ordered alloys and semimetals, every crystal of over 24 atoms, and those with Pr, Nd or a noble gas.", "properties": {"valence offset": {"bar": "missed, with a mean error in a change of 0.92 eV, against a bar of 0.35 and 1.76 for predicting no change", "least_change_taken_as_resolved": "0.95 eV"}, "conduction offset": {"bar": "missed, with a mean error in a change of 0.70 eV, against a bar of 0.35 and 1.42 for predicting no change", "least_change_taken_as_resolved": "0.95 eV"}}}, "warnings": ["Under this face, AlInN₂'s ordered cell has planes with unlike shares of In and Al, where a random alloy's are alike. So its bare levels and the values belong to this ordering and ending, and needn't be the alloy's.", "Only those faces of La₂Si₂O₇ that have small cells were tried, so it may have one of lower energy.", "AlInN₂ is a small ordered cell, which stands for a crystal whose mixed atoms are usually disordered. Its gap and band edges may differ from a random one's by a few tenths of an eV.", "Nothing tests how far the two crystals would react in time, or whether this interface could be grown. Other faces, endings or oxygen contents can give very different values."], "caution": "Some of these results are doubtful; see the notes after them.", "substrate": {"formula": "La2Si2O7", "space_group": "P2_1/c", "lattice_lengths_A": [5.424, 8.746, 14.177], "face": "(001)", "cells_in_the_ending": 1, "outer_planes_before_relaxing": "LaO₂, SiO at 0.9 Å, LaO₂ at 2.1 Å, O₂ at 2.4 Å", "on_the_relaxed_bare_face": "each element's outermost atom lies at a depth of 0.0 Å for O, 1.0 Å for La and 1.1 Å for Si", "hse06_gap_eV": 6.95, "r2scan_rvv10_gap_without_spin_orbit_coupling_eV": 5.57, "spin_orbit_coupling_included": true, "bare_ionisation_energy_eV": 7.46, "bare_electron_affinity_eV": 0.51}, "film": {"formula": "AlInN2", "space_group": "Pmc2_1", "lattice_lengths_A": [3.288, 5.762, 5.368], "face": "(100)", "cells_in_the_ending": 1, "outer_planes_before_relaxing": "Al₂N₂, In₂N₂ at 1.6 Å", "on_the_relaxed_bare_face": "each element's outermost atom lies at a depth of 0.0 Å for N, 0.3 Å for Al and 1.6 Å for In", "note": "The lattice lengths are the unstrained crystal's, and the bare levels the strained film's.", "hse06_gap_eV": 2.51, "r2scan_rvv10_gap_without_spin_orbit_coupling_eV": 1.75, "spin_orbit_coupling_included": true, "bare_ionisation_energy_eV": 6.8, "bare_electron_affinity_eV": 4.29}, "fit": "3 cells of AlInN₂(100) on 2 of La₂Si₂O₇(001), with [001] along [100], in 94.9 Å² and 276 atoms; the film is strained by +1.2% and +1.1% in the plane and −0.7% along its normal", "values": {"valence_offset_eV": 1.78, "conduction_offset_eV": -2.66, "work_of_separation_J_per_m2": 1.98, "shortest_distance_across_A": 1.72, "interface_dipole_eV": 1.12, "alignment": "straddling (type I), with the lower conduction edge in AlInN₂ and the higher valence edge in AlInN₂"}, "standard_errors": {}, "definitions": {"valence_offset_eV": "The film's valence edge less the substrate's.", "conduction_offset_eV": "The film's conduction edge less the substrate's.", "work_of_separation_J_per_m2": "The energy to part the interface into two relaxed slabs, with the film still strained.", "shortest_distance_across_A": "The shortest distance between an atom of the substrate and one of the film.", "interface_dipole_eV": "How far joining raises the film's levels against the substrate's, from where a common vacuum level puts them."}, "search": ["the learned potential PET-MAD, with D3's dispersion, relaxed 64 placings of 4 pairs of endings, and has a work of separation of 2.00 J/m² for this one", "La₂Si₂O₇ ends, before relaxing and in one cell of its face, in LaO₂, SiO at 0.9 Å, LaO₂ at 2.1 Å, O₂ at 2.4 Å", "AlInN₂ ends, before relaxing and in one cell of its face, in Al₂N₂, In₂N₂ at 1.6 Å", "AlInN₂'s indices are on its ordered cell's axes, and its (100) is the (11-20) face of its parent wurtzite"], "other_endings": ["in the same DFT with La₂Si₂O₇ ending in LaO, O at 0.4 Å, SiO at 1.2 Å, LaO₂ at 2.4 Å, which ranks 0.86 J/m² behind: valence offset +1.44 eV, conduction offset −2.99 eV, dipole +1.74 eV and work of separation 1.22 J/m², with a bare ionisation energy of 6.51 eV for La₂Si₂O₇ and Al–O nearest across (its joined cell's furthest atom, of La, moved 1.60 Å; less sure, for a rearranged joined cell)", "in the same DFT with AlInN₂ ending in In₂N₂, Al₂N₂ at 1.6 Å, which ranks 0.92 J/m² behind: valence offset +1.88 eV, conduction offset −2.55 eV, dipole +0.22 eV and work of separation 1.05 J/m², with a bare ionisation energy of 5.80 eV for AlInN₂ and In–O nearest across (its joined cell's furthest atom, of O, moved 1.56 Å; less sure, for a rearranged joined cell)"], "bonding": "shortest distance across 1.72 Å (N–Si, the film's atom first); contacts within 1.17 times their covalent radii and 0.7 Å of both atoms' shortest: N–Si 2.1 per nm² at 1.72 Å, Al–O 5.3 per nm² at 1.75–1.87 Å, N–La 3.2 per nm² at 2.43–3.19 Å", "structure": {"cell_A": [[5.424, 0.0, 0.0], [0.0, 17.492, 0.0], [0.0, 0.0, 53.76]], "symbols": "O O La Si O O La O O O Si Si O O O La O O Si La O O O O La Si O O La O O O Si Si O O O La O O Si La O O O O La Si O O La O O O Si Si O O O La O O Si La O O O O La Si O O La O O O Si Si O O O La O O Si La O O O O La Si O O La O O O Si Si O O O La O O Si La O O O O La Si O O La O O O Si Si O O O La O O Si La O O In In N N Al Al N N In In N N Al Al N N In In N N Al Al N N In In N N Al Al N N In In N N Al Al N N In In N N Al Al N N In In N N Al Al N N In In N N Al Al N N In In N N Al Al N N In In N N Al Al N N In In N N Al Al N N In In N N Al Al N N In In N N Al Al N N In In N N Al Al N N In In N N Al Al N N In In N N Al Al N N In In N N Al Al N N In In N N Al Al N N", "substrate_atoms": 132, "positions_from_the_learned_potential_A": [[0.54, 3.92, 7.92], [3.5, 3.25, 7.3], [1.68, 2.15, 7.83], [4.41, 4.22, 8.24], [4.05, 5.78, 8.27], [1.25, 6.98, 9.44], [4.32, 7.54, 9.53], [0.1, 1.23, 9.51], [4.15, 3.62, 9.78], [2.94, 1.24, 9.74], [4.28, 2.06, 10.21], [1.47, 6.64, 10.99], [2.85, 7.35, 11.49], [1.41, 5.08, 11.46], [0.22, 7.45, 11.71], [1.46, 0.93, 11.76], [4.53, 1.91, 11.79], [1.96, 2.87, 12.89], [1.58, 4.43, 12.95], [4.2, 7.08, 13.64], [2.81, 5.11, 13.76], [0.22, 4.67, 13.83], [2.73, 0.29, 13.93], [0.14, 0.74, 13.99], [4.17, 2.7, 14.12], [1.37, 0.06, 14.81], [0.98, 7.25, 14.87], [3.78, 6.43, 15.93], [1.49, 5.32, 15.99], [2.77, 3.1, 16.13], [1.54, 0.69, 16.3], [0.18, 3.02, 16.38], [1.55, 2.23, 16.81], [4.07, 6.52, 17.52], [0.01, 5.73, 17.94], [4.07, 8.06, 18.02], [2.84, 5.65, 18.2], [4.12, 3.43, 18.33], [1.83, 2.32, 18.39], [4.63, 1.5, 19.45], [4.24, 8.68, 19.52], [1.44, 6.04, 20.2], [0.05, 8.01, 20.33], [2.88, 8.45, 20.4], [5.39, 4.08, 20.49], [2.8, 3.64, 20.56], [1.41, 1.67, 20.69], [4.05, 4.22, 21.45], [3.69, 5.81, 21.6], [1.12, 6.82, 22.91], [4.22, 7.84, 22.56], [5.37, 1.14, 22.45], [4.2, 3.46, 22.88], [3.08, 1.08, 23.71], [4.47, 1.96, 23.57], [1.4, 7.36, 24.4], [2.71, 8.33, 24.45], [1.57, 6.35, 25.67], [0.18, 8.41, 24.7], [1.65, 0.96, 25.85], [5.25, 1.97, 24.96], [1.89, 2.51, 27.24], [1.2, 6.72, 27.23], [4.04, 8.89, 26.4], [1.85, 8.26, 27.49], [4.97, 6.87, 27.37], [0.54, 12.67, 7.92], [3.5, 12.0, 7.3], [1.68, 10.9, 7.83], [4.41, 12.96, 8.24], [4.05, 14.52, 8.27], [1.25, 15.73, 9.44], [4.32, 16.29, 9.53], [0.1, 9.98, 9.51], [4.15, 12.36, 9.78], [2.94, 9.98, 9.74], [4.28, 10.81, 10.21], [1.47, 15.38, 10.99], [2.85, 16.1, 11.49], [1.41, 13.82, 11.46], [0.22, 16.19, 11.71], [1.46, 9.67, 11.76], [4.53, 10.66, 11.79], [1.96, 11.62, 12.89], [1.58, 13.18, 12.95], [4.2, 15.82, 13.64], [2.81, 13.85, 13.76], [0.22, 13.41, 13.83], [2.73, 9.04, 13.93], [0.14, 9.48, 13.99], [4.17, 11.45, 14.12], [1.37, 8.81, 14.81], [0.98, 15.99, 14.87], [3.78, 15.17, 15.93], [1.49, 14.06, 15.99], [2.77, 11.84, 16.13], [1.54, 9.43, 16.3], [0.18, 11.76, 16.38], [1.55, 10.97, 16.81], [4.07, 15.27, 17.52], [0.01, 14.47, 17.94], [4.07, 16.81, 18.02], [2.84, 14.39, 18.2], [4.12, 12.17, 18.33], [1.83, 11.06, 18.39], [4.63, 10.25, 19.45], [4.24, 17.43, 19.52], [1.44, 14.79, 20.2], [0.05, 16.76, 20.33], [2.88, 17.2, 20.4], [5.39, 12.82, 20.49], [2.8, 12.38, 20.56], [1.41, 10.42, 20.69], [4.02, 13.15, 21.3], [3.66, 14.7, 21.28], [0.97, 15.11, 22.57], [4.26, 16.47, 22.71], [5.29, 10.22, 22.45], [4.11, 12.62, 22.85], [2.71, 10.37, 22.67], [4.09, 11.04, 23.16], [1.31, 14.81, 24.14], [2.86, 15.19, 24.5], [0.89, 13.3, 24.65], [0.25, 15.81, 24.95], [1.31, 10.77, 24.54], [4.31, 10.84, 24.74], [2.39, 11.45, 26.4], [1.47, 12.23, 27.46], [4.36, 14.17, 26.04], [1.95, 13.78, 27.56], [5.23, 12.19, 27.25], [5.02, 8.42, 46.42], [2.3, 12.44, 46.42], [1.65, 8.58, 46.46], [4.36, 12.28, 46.46], [2.22, 9.49, 44.93], [4.93, 11.37, 44.93], [4.11, 9.66, 44.95], [1.4, 11.2, 44.95], [4.93, 8.53, 43.27], [2.22, 12.33, 43.28], [1.71, 8.62, 43.27], [4.42, 12.24, 43.27], [2.24, 9.5, 41.65], [4.95, 11.36, 41.65], [4.13, 9.64, 41.65], [1.42, 11.22, 41.65], [4.95, 8.52, 40.02], [2.24, 12.33, 40.02], [1.71, 8.6, 40.02], [4.43, 12.25, 40.02], [2.24, 9.5, 38.38], [4.95, 11.36, 38.38], [4.13, 9.64, 38.38], [1.42, 11.22, 38.38], [4.95, 8.52, 36.75], [2.24, 12.33, 36.75], [1.71, 8.6, 36.75], [4.43, 12.25, 36.75], [2.24, 9.5, 35.12], [4.95, 11.36, 35.12], [4.13, 9.64, 35.12], [1.42, 11.22, 35.12], [4.95, 8.52, 33.49], [2.24, 12.33, 33.48], [1.71, 8.6, 33.49], [4.43, 12.25, 33.48], [2.25, 9.49, 31.92], [4.96, 11.35, 31.91], [4.13, 9.66, 31.86], [1.41, 11.19, 31.9], [4.92, 8.51, 30.23], [2.25, 12.39, 30.38], [1.67, 8.56, 30.36], [4.4, 12.29, 30.32], [2.21, 9.48, 28.87], [4.92, 11.29, 28.85], [4.05, 9.7, 28.64], [1.41, 11.17, 28.83], [5.02, 2.59, 46.42], [2.3, 6.61, 46.42], [1.65, 2.75, 46.46], [4.36, 6.45, 46.46], [2.22, 3.66, 44.93], [4.93, 5.53, 44.93], [4.11, 3.83, 44.95], [1.4, 5.37, 44.95], [4.93, 2.7, 43.27], [2.22, 6.5, 43.28], [1.71, 2.79, 43.27], [4.42, 6.41, 43.27], [2.24, 3.66, 41.65], [4.95, 5.53, 41.65], [4.13, 3.81, 41.65], [1.42, 5.38, 41.65], [4.95, 2.69, 40.02], [2.24, 6.5, 40.02], [1.71, 2.77, 40.02], [4.43, 6.42, 40.02], [2.24, 3.66, 38.38], [4.95, 5.53, 38.38], [4.13, 3.81, 38.38], [1.42, 5.38, 38.38], [4.95, 2.69, 36.75], [2.24, 6.5, 36.75], [1.71, 2.77, 36.75], [4.43, 6.42, 36.75], [2.24, 3.66, 35.12], [4.95, 5.53, 35.12], [4.13, 3.81, 35.12], [1.42, 5.38, 35.12], [4.95, 2.69, 33.49], [2.24, 6.5, 33.48], [1.71, 2.77, 33.49], [4.43, 6.42, 33.48], [2.26, 3.63, 31.82], [4.96, 5.49, 31.88], [4.16, 3.77, 31.82], [1.44, 5.35, 31.84], [4.94, 2.73, 30.03], [2.27, 6.44, 30.22], [1.7, 2.81, 30.16], [4.43, 6.44, 30.3], [2.31, 3.66, 28.49], [4.92, 5.54, 28.71], [4.09, 3.99, 28.59], [1.45, 5.5, 28.41], [5.02, 14.25, 46.42], [2.3, 0.78, 46.42], [1.65, 14.41, 46.46], [4.36, 0.62, 46.46], [2.22, 15.32, 44.93], [4.93, 17.2, 44.93], [4.11, 15.49, 44.95], [1.4, 17.03, 44.95], [4.93, 14.36, 43.27], [2.22, 0.67, 43.28], [1.71, 14.45, 43.27], [4.42, 0.58, 43.27], [2.24, 15.33, 41.65], [4.95, 17.19, 41.65], [4.13, 15.47, 41.65], [1.42, 17.05, 41.65], [4.95, 14.36, 40.02], [2.24, 0.67, 40.02], [1.71, 14.43, 40.02], [4.43, 0.59, 40.02], [2.24, 15.33, 38.38], [4.95, 17.19, 38.38], [4.13, 15.47, 38.38], [1.42, 17.05, 38.38], [4.95, 14.36, 36.75], [2.24, 0.67, 36.75], [1.71, 14.43, 36.75], [4.43, 0.59, 36.75], [2.24, 15.33, 35.12], [4.95, 17.19, 35.12], [4.13, 15.47, 35.12], [1.42, 17.05, 35.12], [4.95, 14.36, 33.49], [2.24, 0.67, 33.48], [1.71, 14.43, 33.49], [4.43, 0.59, 33.48], [2.25, 15.38, 31.88], [4.97, 17.23, 31.85], [4.16, 15.5, 31.82], [1.46, 17.09, 31.78], [4.93, 14.36, 30.16], [2.19, 0.68, 29.98], [1.69, 14.45, 30.3], [4.41, 0.57, 30.15], [2.24, 15.24, 28.65], [5.05, 16.9, 28.84], [4.11, 15.39, 28.4], [1.38, 16.9, 28.37]], "relaxed_positions_A": [[0.54, 3.92, 7.92], [3.5, 3.25, 7.3], [1.68, 2.15, 7.83], [4.41, 4.22, 8.24], [4.05, 5.78, 8.27], [1.25, 6.98, 9.44], [4.32, 7.54, 9.53], [0.1, 1.23, 9.51], [4.15, 3.62, 9.78], [2.94, 1.24, 9.74], [4.28, 2.06, 10.21], [1.47, 6.64, 10.99], [2.85, 7.35, 11.49], [1.41, 5.08, 11.46], [0.22, 7.45, 11.71], [1.46, 0.93, 11.76], [4.53, 1.91, 11.79], [1.96, 2.87, 12.89], [1.58, 4.43, 12.95], [4.2, 7.08, 13.64], [2.81, 5.11, 13.76], [0.22, 4.67, 13.83], [2.73, 0.29, 13.93], [0.14, 0.74, 13.99], [4.17, 2.7, 14.12], [1.37, 0.06, 14.81], [0.98, 7.25, 14.87], [3.78, 6.43, 15.93], [1.49, 5.32, 15.99], [2.77, 3.1, 16.13], [1.54, 0.69, 16.3], [0.18, 3.02, 16.38], [1.55, 2.23, 16.81], [4.07, 6.52, 17.52], [0.01, 5.73, 17.94], [4.07, 8.06, 18.02], [2.84, 5.65, 18.2], [4.12, 3.43, 18.33], [1.83, 2.32, 18.39], [4.63, 1.5, 19.45], [4.24, 8.68, 19.52], [1.44, 6.04, 20.2], [0.05, 8.01, 20.33], [2.88, 8.45, 20.4], [5.39, 4.08, 20.49], [2.8, 3.64, 20.56], [1.41, 1.67, 20.69], [4.04, 4.24, 21.43], [3.68, 5.83, 21.53], [1.07, 6.86, 22.96], [4.31, 7.8, 22.56], [5.34, 1.2, 22.5], [4.18, 3.55, 22.89], [2.95, 1.19, 23.53], [4.36, 2.03, 23.53], [1.48, 7.41, 24.43], [3.0, 7.96, 24.48], [1.42, 6.34, 25.68], [0.46, 8.65, 24.78], [1.53, 1.14, 25.72], [5.01, 2.01, 25.0], [1.81, 2.52, 27.28], [1.16, 6.74, 27.24], [4.08, 8.96, 26.33], [1.87, 8.24, 27.51], [4.95, 6.93, 27.45], [0.54, 12.67, 7.92], [3.5, 12.0, 7.3], [1.68, 10.9, 7.83], [4.41, 12.96, 8.24], [4.05, 14.52, 8.27], [1.25, 15.73, 9.44], [4.32, 16.29, 9.53], [0.1, 9.98, 9.51], [4.15, 12.36, 9.78], [2.94, 9.98, 9.74], [4.28, 10.81, 10.21], [1.47, 15.38, 10.99], [2.85, 16.1, 11.49], [1.41, 13.82, 11.46], [0.22, 16.19, 11.71], [1.46, 9.67, 11.76], [4.53, 10.66, 11.79], [1.96, 11.62, 12.89], [1.58, 13.18, 12.95], [4.2, 15.82, 13.64], [2.81, 13.85, 13.76], [0.22, 13.41, 13.83], [2.73, 9.04, 13.93], [0.14, 9.48, 13.99], [4.17, 11.45, 14.12], [1.37, 8.81, 14.81], [0.98, 15.99, 14.87], [3.78, 15.17, 15.93], [1.49, 14.06, 15.99], [2.77, 11.84, 16.13], [1.54, 9.43, 16.3], [0.18, 11.76, 16.38], [1.55, 10.97, 16.81], [4.07, 15.27, 17.52], [0.01, 14.47, 17.94], [4.07, 16.81, 18.02], [2.84, 14.39, 18.2], [4.12, 12.17, 18.33], [1.83, 11.06, 18.39], [4.63, 10.25, 19.45], [4.24, 17.43, 19.52], [1.44, 14.79, 20.2], [0.05, 16.76, 20.33], [2.88, 17.2, 20.4], [5.39, 12.82, 20.49], [2.8, 12.38, 20.56], [1.41, 10.42, 20.69], [4.02, 13.14, 21.31], [3.66, 14.69, 21.32], [0.99, 15.26, 22.61], [4.23, 16.54, 22.67], [5.19, 10.2, 22.42], [4.1, 12.59, 22.86], [2.57, 10.36, 22.77], [3.99, 10.99, 23.15], [1.3, 15.06, 24.19], [2.85, 15.41, 24.56], [0.87, 13.57, 24.75], [0.24, 16.07, 24.97], [1.17, 11.22, 24.47], [4.24, 10.89, 24.74], [2.26, 11.4, 26.39], [1.46, 12.25, 27.49], [4.33, 14.39, 26.15], [2.03, 13.79, 27.58], [5.21, 12.33, 27.29], [5.01, 8.47, 46.44], [2.29, 12.48, 46.44], [1.64, 8.63, 46.48], [4.35, 12.33, 46.48], [2.2, 9.54, 44.95], [4.92, 11.41, 44.95], [4.1, 9.7, 44.97], [1.39, 11.25, 44.97], [4.92, 8.57, 43.29], [2.21, 12.38, 43.3], [1.69, 8.66, 43.29], [4.41, 12.29, 43.29], [2.23, 9.54, 41.67], [4.94, 11.4, 41.67], [4.12, 9.69, 41.67], [1.41, 11.26, 41.67], [4.94, 8.57, 40.04], [2.23, 12.38, 40.04], [1.7, 8.65, 40.04], [4.42, 12.3, 40.04], [2.23, 9.54, 38.4], [4.94, 11.4, 38.4], [4.12, 9.69, 38.4], [1.41, 11.26, 38.4], [4.94, 8.57, 36.77], [2.23, 12.38, 36.77], [1.7, 8.65, 36.77], [4.42, 12.3, 36.77], [2.23, 9.54, 35.14], [4.94, 11.4, 35.14], [4.12, 9.69, 35.14], [1.41, 11.26, 35.14], [4.94, 8.57, 33.51], [2.23, 12.38, 33.51], [1.7, 8.65, 33.51], [4.42, 12.3, 33.5], [2.23, 9.52, 31.93], [4.94, 11.38, 31.93], [4.12, 9.7, 31.87], [1.4, 11.22, 31.92], [4.91, 8.55, 30.21], [2.24, 12.42, 30.4], [1.67, 8.59, 30.37], [4.4, 12.33, 30.34], [2.22, 9.49, 28.85], [4.91, 11.35, 28.85], [4.04, 9.76, 28.63], [1.39, 11.2, 28.85], [5.01, 2.64, 46.44], [2.29, 6.65, 46.44], [1.64, 2.8, 46.48], [4.35, 6.49, 46.48], [2.2, 3.71, 44.95], [4.92, 5.58, 44.95], [4.1, 3.87, 44.97], [1.39, 5.42, 44.97], [4.92, 2.74, 43.29], [2.21, 6.54, 43.3], [1.69, 2.83, 43.29], [4.41, 6.46, 43.29], [2.23, 3.71, 41.67], [4.94, 5.57, 41.67], [4.12, 3.86, 41.67], [1.41, 5.43, 41.67], [4.94, 2.74, 40.04], [2.23, 6.55, 40.04], [1.7, 2.82, 40.04], [4.42, 6.47, 40.04], [2.23, 3.71, 38.4], [4.94, 5.57, 38.4], [4.12, 3.86, 38.4], [1.41, 5.43, 38.4], [4.94, 2.74, 36.77], [2.23, 6.55, 36.77], [1.7, 2.82, 36.77], [4.42, 6.47, 36.77], [2.23, 3.71, 35.14], [4.94, 5.57, 35.14], [4.12, 3.86, 35.14], [1.41, 5.43, 35.14], [4.94, 2.74, 33.51], [2.23, 6.55, 33.51], [1.7, 2.82, 33.51], [4.42, 6.47, 33.5], [2.24, 3.67, 31.84], [4.94, 5.53, 31.9], [4.14, 3.82, 31.85], [1.42, 5.4, 31.86], [4.92, 2.79, 30.05], [2.24, 6.47, 30.22], [1.69, 2.85, 30.2], [4.41, 6.48, 30.32], [2.26, 3.7, 28.5], [4.88, 5.57, 28.72], [4.05, 4.01, 28.61], [1.41, 5.52, 28.43], [5.01, 14.3, 46.44], [2.29, 0.82, 46.44], [1.64, 14.46, 46.48], [4.35, 0.66, 46.48], [2.2, 15.37, 44.95], [4.92, 17.24, 44.95], [4.1, 15.53, 44.97], [1.39, 17.08, 44.97], [4.92, 14.4, 43.29], [2.21, 0.71, 43.3], [1.69, 14.49, 43.29], [4.41, 0.62, 43.29], [2.23, 15.37, 41.67], [4.94, 17.24, 41.67], [4.12, 15.52, 41.67], [1.41, 17.09, 41.67], [4.94, 14.4, 40.04], [2.23, 0.72, 40.04], [1.7, 14.48, 40.04], [4.42, 0.64, 40.04], [2.23, 15.37, 38.4], [4.94, 17.24, 38.4], [4.12, 15.52, 38.4], [1.41, 17.09, 38.4], [4.94, 14.4, 36.77], [2.23, 0.72, 36.77], [1.7, 14.48, 36.77], [4.42, 0.64, 36.77], [2.23, 15.37, 35.14], [4.94, 17.24, 35.14], [4.12, 15.52, 35.14], [1.41, 17.09, 35.14], [4.94, 14.4, 33.51], [2.23, 0.72, 33.51], [1.7, 14.48, 33.51], [4.42, 0.64, 33.5], [2.23, 15.43, 31.9], [4.95, 17.27, 31.87], [4.14, 15.54, 31.84], [1.43, 17.14, 31.79], [4.93, 14.4, 30.19], [2.18, 0.74, 29.99], [1.69, 14.49, 30.33], [4.4, 0.61, 30.18], [2.24, 15.28, 28.68], [5.05, 16.98, 28.85], [4.1, 15.46, 28.42], [1.38, 16.92, 28.41]], "largest_force_eV_per_A": 0.055}, "notes_on_the_results": {"warnings": ["The joined cell has rearranged, moving an atom of O in La₂Si₂O₇ by 3.3 Å, and another search could end elsewhere.", "The crystals have begun to react or mix, and the values include that. These atoms have lost at least half of their shortest bonds to their own crystal, and are bonded to the other: 1 O of La₂Si₂O₇ (from Si to Al)."]}, "run_times": ["structure search with the learned potential PET-MAD and D3 (276 atoms): 1,154 s on 16 vCPUs (AMD EPYC).", "r²SCAN+rVV10 potentials and edges of a bulk crystal in our DFT code, 2 runs (8 to 44 atoms): 5 to 11 s each on 16 vCPUs (AMD EPYC).", "HSE06 band edges of a bulk crystal in our DFT code (44 atoms): 19 s on 60 vCPUs (AMD EPYC).", "HSE06 band edges of a bulk crystal in our DFT code (8 atoms): 9 s on 16 vCPUs (AMD EPYC).", "r²SCAN+rVV10 relaxation of a slab in our DFT code, 8 runs (132 to 276 atoms): 167 to 3,953 s each on 16 vCPUs (AMD EPYC, Intel Xeon).", "r²SCAN+rVV10 single point of a slab in our DFT code, 7 runs (132 to 276 atoms): 100 to 541 s each on 16 vCPUs (AMD EPYC, Intel Xeon)."]}